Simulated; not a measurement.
{"formula": "Ca3AgGa3Sn2", "space_group": "P-62m", "property": "plasma frequency and Fermi velocity", "method": {"name": "r²SCAN", "program": "The DFT code and BoltzTraP2 26.3.1", "known_error": "In our tests on 28 metals, its plasma frequencies missed the measured ones by 13% in the median and were mostly too high, most of all in the magnets Fe and FeSn, at 1.7 and 2.6 times the measured."}, "notes": ["BoltzTraP2 interpolated the bands from 231 irreducible k-points. The sums over the Fermi surface are at 300 K, without spin–orbit coupling. The plasma frequency is Drude's, unscreened. All electrons are taken to have one mean free path λ, which isn't calculated. Correlations that make electrons heavier are left out."], "structure": {"cell": {"a": 7.315, "c": 4.552}, "sites": [["Ca", "3f", 0.4135, 0, 0], ["Ag", "1a", 0, 0, 0], ["Ga", "3g", 0.77, 0, 0.5], ["Sn", "2d", "1/3", "2/3", 0.5]], "relaxed_in": "r²SCAN", "starting_structure": "a guess, made by putting other elements into a known structure and scaling its cell"}, "values": {"plasma_frequency_eV": 3.4, "rms_fermi_velocity_1e5_m_per_s": 7.05, "resistivity_times_mean_free_path_1e-16_ohm_m2": 31.4, "lowest_plasma_frequency_eV": 3.22, "highest_plasma_frequency_eV": 3.73, "resistivity_times_mean_free_path_along_best_axis_1e-16_ohm_m2": 23.7, "resistivity_times_mean_free_path_along_worst_axis_1e-16_ohm_m2": 37.5}, "ground_state": {"method": "r²SCAN", "program": "dft", "energy_above_hull_meV_per_atom": 81, "magnetic_order": "none"}, "notes_on_the_results": {"notes": ["The plasma frequency is 3.22 eV in the ab plane and 3.73 along c, with a root mean square of 3.40. On their own k-mesh, these sums have 0.21 states per eV and atom at the Fermi level.", "The resistivity times λ is 37.5 × 10⁻¹⁶ Ω m² in the ab plane and 23.7 along c, with a harmonic mean of 31.4."]}, "run_times": {"this_property": ["r²SCAN single point with band energies, 2 runs (9 atoms, 243 k-points): 26 s (bands at 48 k-points) and 36 s (bands at 96 k-points) on 4 vCPUs (AMD EPYC).", "r²SCAN single point with band energies, 3 runs (9 atoms, 243 k-points): from 16 s (bands at 231 k-points) to 22 s (bands at 320 k-points) on 16 vCPUs (AMD EPYC), summing to 56 s.", "BoltzTraP2, band interpolation and Boltzmann transport, 3 runs (9 atoms, 5 bands): from 6 s (96 irreducible k-points) to 8 s (48 irreducible k-points) on 4 vCPUs (Intel Xeon), summing to 21 s.", "Together these used 20 vCPU-minutes."]}}